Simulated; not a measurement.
{"property": "segregation of a dopant, solute or vacancy to a planar fault", "host": "TiN", "host_structure": "rock-salt", "fault": "coherent twin boundary through the cations on (1 1 1)", "guest": "a vacancy of Ti", "series": ["Guests on sites of Ti at the coherent twin boundary through the cations on (1 1 1) in rock-salt TiN"], "definition": "A segregation energy is that of the cell with the guest at a site, less that with it at the reference, 7.4 Å from the fault's middle. A negative one means that the fault binds the guest. The crystal is mirrored across the boundary.", "method": "r²SCAN, with plane waves and PAW, in a fixed periodic cell of 252 sites, in which the faults lie 17 Å apart and the guest 9.0 Å from its images. The learned potential PET-MAD, which knows no charge, relaxed 12 starts, with the guest or its neighbours pushed off each site. r²SCAN relaxed every atom, from each ideal site, keeping each start's symmetry. The plane waves faded out smoothly about a cutoff of 510 eV, with Gaussian smearing of 0.2 eV, and energies are taken to zero width. It was relaxed on 3×3×1 k-points, and its energy is on 8×8×2. The DFT code's search for lower electronic states ran on each final structure, on the coarser mesh, and included magnetic ones. PBEsol and RPBE repeated the main sites as single points on r²SCAN's structures, at 480 and 480 eV. The structures were scaled by 0.993 for PBEsol and 1.010 for RPBE, which brings the pure host to that functional's own volume. There is no spin–orbit coupling, and no vibration or temperature. Neighbours are listed out to 2.58 Å, or to 1.22 times the nearest one's distance if that is more.", "known_errors": "These segregation energies haven't been checked against measurements. Wider or longer cells, or denser k-meshes, moved the energies of ten substitutional solutes in nonmagnetic elemental metals by 0.005 eV (5%) on average, and at most by 0.02. Larger cells weren't tried in compounds. A search with three times the starts and no symmetry changed one of 13 cases drawn at random, none of them an interstitial, by over 0.01 eV. That was Ni in TiN, by 0.06, which can leave its site in several directions. A metal's expansion is an estimate, corrected by the finer mesh's stress and a guessed stiffness, and can differ by 0.05 Å from its relaxed structure's.", "doubts": ["Some of these results are doubtful; see the notes after them."], "segregation_energy_on_the_site_nearest_the_fault's_middle_eV": {"r2SCAN": 0.628, "PBEsol": 0.577, "RPBE": 0.546}, "agreement": "The methods agree on the sign. They span 0.082, or 14% of their mean size.", "lowest_site_near_the_fault": {"height_ang": -2.48, "segregation_energy_eV": {"r2SCAN": 0.247, "PBEsol": 0.193, "RPBE": 0.203}}, "sites": [{"height_ang": 0.0, "segregation_energy_eV": {"r2SCAN": 0.628, "PBEsol": 0.577, "RPBE": 0.546}, "r2SCAN": {"without_the_guest": {"neighbours_ang": "6 N at 2.159", "bader_charge_e": 1.68}, "neighbours_ang": "6 N at 2.240", "segregation_on_the_coarser_mesh_eV": 0.525}}, {"height_ang": -2.48, "segregation_energy_eV": {"r2SCAN": 0.247, "PBEsol": 0.193, "RPBE": 0.203}, "r2SCAN": {"without_the_guest": {"neighbours_ang": "3 N at 2.096, 3 N at 2.116", "bader_charge_e": 1.88}, "neighbours_ang": "3 N at 2.157, 3 N at 2.195", "segregation_on_the_coarser_mesh_eV": 0.158}}, {"height_ang": -4.94, "segregation_energy_eV": {"r2SCAN": -0.05}, "r2SCAN": {"without_the_guest": {"neighbours_ang": "3 N at 2.113, 3 N at 2.126", "bader_charge_e": 1.82}, "neighbours_ang": "3 N at 2.169, 3 N at 2.191", "segregation_on_the_coarser_mesh_eV": -0.1}}, {"height_ang": -7.37, "role": "the reference", "stands_at_eV": 0.0, "r2SCAN": {"without_the_guest": {"neighbours_ang": "3 N at 2.111, 3 N at 2.120", "bader_charge_e": 1.83}, "neighbours_ang": "3 N at 2.169, 3 N at 2.186"}}], "relaxation_volume_at_the_reference_from_the_cell's_pressure_r2SCAN_ang3": -3.1, "clean_fault_r2SCAN": {"energy_mJ_per_m2": 437, "expansion_along_the_normal_ang": 0.09, "volume_for_each_site_ang3": 9.53}, "perfect_crystal_r2SCAN": {"space_group": "Fm-3m (225)", "unstrained_cell_to_which_the_indices_refer": {"a_ang": 4.232, "b_ang": 4.232, "c_ang": 4.232, "alpha": 90.0, "beta": 90.0, "gamma": 90.0}, "bulk_modulus_at_fixed_shape_and_sites_GPa": 296}, "structures_r2SCAN": {"about": "The atoms are those nearest the guest, in Å from it, with z along the fault's normal.", "cell_ang": [[8.978, 0.0, 0.0], [-4.489, 7.775, 0.0], [0.0, 0.0, 34.388]], "at_a_height_of_0.0_ang": ["N -1.561 -0.901 -1.329", "N -1.561 -0.901 1.329", "N 0.000 1.803 -1.329", "N 0.000 1.803 1.329", "N 1.561 -0.901 -1.329", "N 1.561 -0.901 1.329", "Ti 1.458 0.842 -2.401", "Ti 1.458 0.842 2.401", "Ti 0.000 -1.683 -2.401", "Ti 0.000 -1.683 2.401", "Ti -1.458 0.842 -2.401", "Ti -1.458 0.842 2.401", "Ti 1.458 2.602 0.000", "Ti -1.525 -2.564 0.000", "Ti 2.983 -0.038 0.000", "Ti 1.525 -2.564 0.000", "Ti -2.983 -0.038 0.000", "Ti -1.458 2.602 0.000", "N 2.979 1.720 -1.281", "N 2.979 1.720 1.281", "N 0.000 -3.440 -1.281", "N 0.000 -3.440 1.281", "N -2.979 1.720 -1.281", "N -2.979 1.720 1.281", "N 0.000 0.000 -3.677", "N 0.000 0.000 3.677"], "at_the_reference": ["N 1.539 0.889 1.244", "N 0.000 -1.777 1.244", "N -1.539 0.889 1.244", "N -1.546 -0.892 -1.262", "N 0.000 1.785 -1.262", "N 1.546 -0.892 -1.262", "Ti -1.456 -0.840 2.356", "Ti 0.000 1.681 2.356", "Ti 1.456 -0.840 2.356", "Ti 1.460 0.843 -2.380", "Ti 0.000 -1.685 -2.380", "Ti -1.460 0.843 -2.380", "Ti 1.461 2.530 -0.001", "Ti -1.461 -2.531 -0.001", "Ti 2.922 0.000 -0.001", "Ti 1.461 -2.531 -0.001", "Ti -2.922 0.000 -0.001", "Ti -1.461 2.530 -0.001", "N 0.000 0.000 3.650", "N 0.000 0.000 -3.655", "N 2.993 -1.728 1.205", "N 0.000 3.456 1.205", "N -2.993 -1.728 1.205", "N 2.993 1.728 -1.221", "N 0.000 -3.456 -1.221", "N -2.993 1.728 -1.221"]}, "notes_on_the_results": {"doubts": ["The two farthest sites differ by 0.050 eV, or 8% of the largest energy near the fault, so the reference is that uncertain."]}, "run_times": ["r²SCAN relaxation of the perfect crystal, in the DFT code (2 atoms): 21 s on 8 vCPUs (AMD EPYC).", "a search of a boundary's structures on the learned potential PET-MAD (28 atoms): 35 s on 16 vCPUs (Intel Xeon).", "r²SCAN relaxation of a fault, with single points of it and of the perfect crystal, in the DFT code (28 atoms): 541 s on 16 vCPUs (AMD EPYC).", "a search of a guest's sites and forms on the learned potential PET-MAD (252 atoms): 67 s on 16 vCPUs (AMD EPYC).", "r²SCAN runs of the wide cell without a guest, in the DFT code, 2 runs (252 atoms): 77 to 843 s each on 16 vCPUs (AMD EPYC).", "r²SCAN relaxation and single point of a guest at one site, in the DFT code, 4 runs (251 atoms): 1,121 to 2,603 s each on 32 vCPUs (AMD EPYC, Intel Xeon).", "PBEsol search for the perfect crystal's volume, in the DFT code (2 atoms): 8 s on 8 vCPUs (AMD EPYC).", "PBEsol single points on r²SCAN's structures, in the DFT code, 3 runs (251 atoms): 1,109 to 2,158 s each on 16 vCPUs (AMD EPYC 9755, Intel Xeon 6975P-C).", "RPBE search for the perfect crystal's volume, in the DFT code (2 atoms): 6 s on 8 vCPUs (AMD EPYC).", "RPBE single points on r²SCAN's structures, in the DFT code, 3 runs (251 atoms): 1,021 to 3,212 s each on 16 vCPUs (Intel Xeon)."]}